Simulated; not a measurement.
{"what": "One Ar atom of 25 eV hits α-cristobalite SiO₂(101) with 4.9 F per nm², along the normal, as an ion from a plasma would", "aimed_at": "a point 0.1 Å from the highest Si atom", "series": "Other records change one of the energy, the projectile, the angle, the aim and the surface.", "method": "Born–Oppenheimer dynamics on r²SCAN forces from plane-wave PAW DFT in VASP, at a cutoff of 400 eV, with the PAW files O_GW_new, Si_GW, H_GW, F_GW_new and Ar_GW, the Γ point, Gaussian smearing of 0.08 eV and no dipole correction. Our script moved the atoms by velocity Verlet, with a varying time step. The slab was relaxed in r²SCAN, to forces of 0.03 eV/Å, and starts at rest, with no thermal or zero-point motion. The Ar arrives as a neutral atom with 25 eV far from the surface, and stands for an ion that has been neutralised on its way in. The atoms at the slab's back are on weak springs, with friction and a mass of at least 16 daltons, so that they take up the shock as a deep solid would. Atoms over 5.1 Å to the side of the first contact have a weaker friction, which takes up what would have spread sideways, unless the projectile has touched them or they're off their sites. Spin-polarised states are tried as atoms come loose. They're also tried every 70 steps while a bond is broken. If a trial's state is lower, and the atom or group that gains the moment is loose, that gets the difference back as motion, having been pulled back by too high a state. Otherwise the difference is lost. Whatever comes clear of the slab is taken out of the cell, and its energy is corrected for the rest of its way by calculating it and the slab apart. The run ends 60 fs after the last atom had 1 eV or was on its way out, or at a limit of time or steps. It goes on for up to 510 fs after the hardest collision while a halogen, or a projectile heavier than He, is driven in and most of the energy is potential, since it may then rebound. If a bond has changed, an atom other than H is over 2 Å from its place, or the slab has gained or lost an atom, it's then relaxed with its back held, which is a sudden quench.", "surface": "The slab was cut from the bulk crystal, with two sheets of tetrahedra. Its lowest layers are held at the bulk's places, and their cut bonds are capped with H. Its top was annealed with the learned potential PET-MAD-S 1.6, and r²SCAN+rVV10 then chose among several forms. For this impact it was thickened by 4.0 Å of its crystal. The cell is Si₄₈O₈₈F₈H₈, over 163 Å², and 12.2 Å thick. Here only 40 atoms count as its back, and the rest are free.", "known_errors": "This is one trajectory, and no yield or mean. The first collision changes smoothly with the aim and the energy, but what leaves and what damage stays can change wholly with a shift of a few tenths of an Å, as a real surface's vibrations would bring. The surface is undamaged, where one under a plasma is soon disordered. The electrons stay in their ground state, so an ion's neutralisation energy and any heating of the electrons are left out. Along the part of its path that lies no more than 1 Å outside the slab, Lindhard and Scharff's formula puts the projectile's loss to them at 0.6 eV (3% of its energy), which is only a rough guide for so slow an atom, and ignores the slab's gap, which should lessen it. The usual cells' sizes and frictions were tested with the learned potential NEP89 and a ZBL repulsion, on 780 impacts of Ar at 25 to 75 eV on 13 surfaces, against cells of about 800 to 1,500 atoms, which for the amorphous ones were wider but no deeper. The projectile's fate was the same in 97%, and the energy that it kept differed by a mean 0.4% of the impact's. Where either cell lost an atom off its top, both lost as many in about 70%. The counts of broken bonds differed by 28% of their mean. This sort of impact hasn't been checked against measurements.", "depths": "Depths count down from the host's top, which is the highest atom of its own elements in the slab at rest, outside any loose molecule, and are negative above that. Bonds are judged by distance.", "first_atoms_near_the_line_of_flight_in_r²SCAN": [{"atom": "F", "depth_Å": -1.32, "off_the_line_by_Å": 0.72, "bonded_to": "1 Si", "its_shortest_bond_Å": 1.57, "Bader_charge_e": -0.83}, {"atom": "Si", "depth_Å": 0.1, "off_the_line_by_Å": 0.1, "bonded_to": "3 O and 1 F", "its_shortest_bond_Å": 1.57, "Bader_charge_e": 3.24}, {"atom": "O", "depth_Å": 0.01, "off_the_line_by_Å": 1.51, "bonded_to": "2 Si", "its_shortest_bond_Å": 1.61, "Bader_charge_e": -1.6}, {"atom": "O", "depth_Å": 0.54, "off_the_line_by_Å": 1.61, "bonded_to": "2 Si", "its_shortest_bond_Å": 1.61, "Bader_charge_e": -1.61}], "outcome_in_r²SCAN": "The Ar is reflected, and keeps 1.83 eV (7.3% of its energy). Nothing else leaves within 276 fs. Once relaxed, atoms of the slab that have moved by over 1 Å: 1 Si and 1 F (the deepest began 0.1 Å beneath the host's top). The furthest move is 6.13 Å. Bonds between its remaining atoms that are broken: 1 Si–F. New ones: 1 Si–F and 1 Si–O (1.70 to 1.83 Å).", "the_trajectory_in_r²SCAN": {"fs": 276, "steps": 121, "the_projectile's_greatest_depth_Å": -1.26, "its_closest_approaches_Å": {"F": 1.62, "O": 1.95, "Si": 2.11}, "what_came_clear": [{"what": "Ar", "through": "the top", "clear_after_fs": 219, "kinetic_energy_far_away_eV": 1.83, "degrees_from_the_normal": 58, "turned_by_degrees": 122, "cost_of_the_rest_of_its_way_when_taken_out_eV": 0.02}], "greatest_kinetic_energy_of_one_of_the_slab's_atoms_eV": {"Si": {"in_the_trajectory": 2.32, "from_a_head-on_collision_of_two_free_atoms": 24.24}, "O": {"in_the_trajectory": 2.03, "from_a_head-on_collision_of_two_free_atoms": 20.42}, "F": {"in_the_trajectory": 11.95, "from_a_head-on_collision_of_two_free_atoms": 21.84}}, "where_the_energy_is_at_the_end_eV": {"the_motion_of_all_that_left": 1.83, "the_motion_of_all_that_stayed": 6.13, "potential_energy": 11.01, "taken_up_by_friction": 6.47, "lost_by_the_total's_error": -0.43}, "some_steps": {"columns": ["fs", "the projectile's depth, Å", "its kinetic energy, eV", "its nearest atom, Å", "the slab's kinetic energy, eV", "the potential energy, eV"], "rows": [[1.2, -4.47, 25.01, "F 3.23", 0.0, -0.01], [7.1, -3.82, 24.85, "F 2.60", 0.0, 0.13], [13.0, -3.18, 23.17, "F 2.01", 0.06, 1.72], [20.4, -2.48, 13.16, "F 1.62", 3.91, 7.91], [30.8, -1.86, 7.17, "Si 2.21", 13.05, 4.69], [44.4, -1.37, 2.33, "O 1.96", 12.11, 10.48], [68.2, -1.31, 1.63, "O 2.70", 9.89, 13.34], [111.5, -1.79, 1.88, "F 3.11", 9.02, 13.46], [155.4, -2.36, 1.77, "F 2.70", 6.95, 14.5], [176.4, -2.68, 1.82, "F 2.85", 8.09, 12.53], [219.1, -3.36, 1.85, "F 3.69", 7.23, 11.72], [261.5, null, null, null, 6.21, 11.38]]}}, "the_hardest_collision": {"about": "The step with the greatest force on the projectile, before anything had left. Its potential energy counts from the slab at rest and the projectile far away, and is a single point in each method on r²SCAN's structures.", "fs": 20.4, "depth_Å": -2.48, "nearest_atom": "F", "distance_Å": 1.62, "r²SCAN_force_eV_per_Å": 25.8, "the_projectile's_kinetic_energy_eV": 13.16, "potential_energy_eV": {"r²SCAN": 7.91, "r²SCAN+rVV10": 7.82, "PBEsol": 7.54, "RPBE": 8.24}, "the_methods'_spread": "0.70 eV, which is 3% of the impact's energy"}, "afterwards": {"about": "The slab was relaxed in r²SCAN to forces of 0.05 eV/Å, which can leave a few tenths of an eV of strain. The lasting energy is that of this slab, and of each atom or group that was taken out, relaxed and at rest, over the untouched slab's and the free projectile's. The other methods' are single points on r²SCAN's structures.", "lasting_energy_eV (negative is downhill)": {"r²SCAN": 4.04, "r²SCAN+rVV10": 3.91, "PBEsol": 3.67, "RPBE": 4.24}, "methods_on_its_sign": "they agree", "starting_places_with_no_like_atom_within_1_Å": "1 Si and 1 F", "the_furthest_moves_of_over_1_Å": ["F from -0.33 -0.64 1.32 to -0.12 -5.38 -2.56", "Si from -0.09 -0.03 -0.10 to 0.48 0.59 -1.24"]}, "tests": [{"test": "The whole impact again in PBEsol, on the slab relaxed in that at the same lattice", "outcome": "The Ar is reflected, and keeps 1.88 eV (7.5% of its energy). Nothing else leaves within 284 fs. Once relaxed, atoms of the slab that have moved by over 1 Å: 1 Si and 1 F (the deepest began level with the host's top). The furthest move is 6.03 Å. Bonds between its remaining atoms that are broken: 1 Si–F. New ones: 1 Si–F and 1 Si–O (1.71 to 1.84 Å).", "the_projectile's_greatest_depth_Å": -1.27, "the_fastest_recoil_eV": 12.33}, {"test": "The whole impact again in RPBE, on the slab relaxed in that at the same lattice", "outcome": "The Ar is reflected, and keeps 2.15 eV (8.6% of its energy). Nothing else leaves within 415 fs. Once relaxed, atoms of the slab that have moved by over 1 Å: 1 Si and 1 F (the deepest began level with the host's top). The furthest move is 5.82 Å. Bonds between its remaining atoms that are broken: 1 Si–F. New ones: 1 Si–F and 1 Si–O (1.72 to 1.87 Å).", "the_projectile's_greatest_depth_Å": -1.27, "the_fastest_recoil_eV": 11.97}], "starting_structure": {"about": "36 atoms at and beneath the first contact, relaxed in r²SCAN. All places are in Cartesian Å, with x and y from the aim, and z from the host's top. The line of flight crosses x = y = 0 at z = -0.10.", "cell": [[12.857, 0.0, 0.0], [-2.052, 12.692, 0.0], [0.0, 0.0, 26.2]], "r²SCAN_gap_on_these_k-points_eV": 6.71, "atoms": ["F -4.05 2.53 1.34", "F -0.33 -0.64 1.32", "F 3.39 -3.82 1.32", "F -4.01 -1.17 0.90", "F -0.28 -4.35 0.90", "O 1.20 0.92 -0.01", "O -2.53 4.09 -0.01", "O 4.93 -2.25 0.00", "Si -3.82 3.13 -0.09", "Si -0.09 -0.03 -0.10", "Si 3.64 -3.21 -0.11", "O -1.39 0.82 -0.54", "O 2.34 -2.36 -0.54", "Si -3.99 -1.77 -0.55", "Si 1.41 4.57 -0.55", "Si -0.26 -4.95 -0.55", "Si 5.14 1.40 -0.55", "O 2.32 3.24 -0.57", "O -3.08 -3.10 -0.57", "O 3.64 1.01 -0.99", "O -0.09 4.18 -0.99", "Si 2.18 1.70 -1.03", "Si -1.55 4.87 -1.03", "O 0.08 -1.23 -1.18", "O -3.65 1.95 -1.17", "O -3.37 -0.68 -1.56", "O 0.36 -3.85 -1.56", "Si 1.10 -2.42 -1.58", "Si -2.63 0.76 -1.57", "O 1.57 1.58 -2.53", "O -2.11 1.01 -3.07", "O 1.62 -2.16 -3.08", "Si 1.80 2.15 -4.02", "O 0.50 3.00 -4.46", "Si -2.10 0.40 -4.57", "O -1.19 -0.93 -4.65"]}, "run_times": ["r²SCAN relaxation in VASP (152 atoms): 3,633 s on 32 vCPUs (Intel Xeon).", "single points of a free atom or molecule in VASP, in several spin states (r²SCAN) (1 atoms): 32 s on 16 vCPUs (AMD EPYC).", "a leg of a r²SCAN trajectory in VASP, 2 runs (153 atoms): 2,365 to 7,325 s each on 32 vCPUs (AMD EPYC).", "r²SCAN relaxation in VASP, after an impact (152 atoms): 3,638 s on 32 vCPUs (AMD EPYC).", "single points in VASP (r²SCAN, r²SCAN+rVV10, PBEsol, RPBE), 3 runs (152 to 153 atoms): 383 to 436 s each on 32 vCPUs (AMD EPYC, Intel Xeon).", "single points of a free atom or molecule in VASP, in several spin states (r²SCAN, r²SCAN+rVV10, PBEsol, RPBE) (1 atoms): 54 s on 16 vCPUs (AMD EPYC).", "r²SCAN single point in VASP, with Bader's charges by critic2 (152 atoms): 305 s on 32 vCPUs (AMD EPYC).", "PBEsol relaxation in VASP (152 atoms): 1,296 s on 32 vCPUs (AMD EPYC).", "single points of a free atom or molecule in VASP, in several spin states (PBEsol) (1 atoms): 13 s on 16 vCPUs (AMD EPYC).", "a leg of a PBEsol trajectory in VASP (153 atoms): 4,687 s on 32 vCPUs (AMD EPYC).", "PBEsol relaxation in VASP, after an impact (152 atoms): 2,234 s on 32 vCPUs (AMD EPYC).", "RPBE relaxation in VASP (152 atoms): 1,167 s on 32 vCPUs (Intel Xeon).", "single points of a free atom or molecule in VASP, in several spin states (RPBE) (1 atoms): 24 s on 16 vCPUs (AMD EPYC).", "a leg of a RPBE trajectory in VASP, 2 runs (153 atoms): 2,440 to 7,711 s each on 32 vCPUs (AMD EPYC, Intel Xeon).", "RPBE relaxation in VASP, after an impact (152 atoms): 755 s on 32 vCPUs (AMD EPYC)."]}